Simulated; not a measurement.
{"formula": "AgOs2F12", "space_group": "P-1", "property": "plasma frequency and Fermi velocity", "method": {"name": "r²SCAN+rVV10", "program": "The DFT code and BoltzTraP2 26.3.1", "known_error": "In our tests on 28 metals, its plasma frequencies missed the measured ones by 13% in the median and were mostly too high, most of all in the magnets Fe and FeSn, at 1.7 and 2.6 times the measured."}, "notes": ["BoltzTraP2 interpolated the bands from 1442 irreducible k-points. The sums over the Fermi surface are at 300 K, without spin–orbit coupling. The plasma frequency is Drude's, unscreened. All electrons are taken to have one mean free path λ, which isn't calculated. Correlations that make electrons heavier are left out.", "These are the figures of the magnetic order that is given, and can change much with that order.", "The remaining notes are on the crystal's structure and ground state.", "Without a U, r²SCAN+rVV10 can turn an insulating oxide or halide with moments into a metal.", "The magnetic orders were compared without spin–orbit coupling, which is strong on Os, and can change which is lowest.", "r²SCAN+rVV10 can give a metal moments that are too large, or that the real one lacks, and can choose the wrong order."], "caution": "The crystal's structure or ground state is in some doubt; see the notes after the results.", "structure": {"cell": {"a": 4.98, "b": 5.443, "c": 8.67, "alpha": 75.9, "beta": 89.96, "gamma": 65.58}, "sites": [["Ag", "1a", 0, 0, 0], ["Os", "2i", 0.2499, 0.5209, 0.7335], ["F", "2i", 0.1542, 0.2598, 0.2816], ["F", "2i", 0.1961, 0.2878, 0.6267], ["F", "2i", 0.2283, 0.2862, 0.9333], ["F", "2i", 0.2909, 0.7506, 0.5497], ["F", "2i", 0.3173, 0.7422, 0.8556], ["F", "2i", 0.3358, 0.7028, 0.2359]], "relaxed_in": "r²SCAN+rVV10", "starting_structure": "a guess, made by putting other elements into another crystal's structure, and relaxing or resizing it with learned potentials"}, "values": {"plasma_frequency_eV": 0.33, "rms_fermi_velocity_1e5_m_per_s": 0.49, "resistivity_times_mean_free_path_1e-16_ohm_m2": 235, "lowest_plasma_frequency_eV": 0.24, "highest_plasma_frequency_eV": 0.39, "resistivity_times_mean_free_path_along_best_axis_1e-16_ohm_m2": 176, "resistivity_times_mean_free_path_along_worst_axis_1e-16_ohm_m2": 402, "spin_polarisation_of_current_percent": 100}, "ground_state": {"method": "r²SCAN+rVV10", "program": "dft", "energy_above_hull_meV_per_atom": 0, "magnetic_order": "ferrimagnetic", "kind_of_order_is_decided_in_this_method": false}, "notes_on_the_results": {"notes": ["The plasma frequency is 0.39 eV at 15° from a, 0.36 at 13° from the normal to the ac plane and 0.24 at 9° from c, with a root mean square of 0.33.", "The resistivity times λ is 176 × 10⁻¹⁶ Ω m² at 17° from [110], 218 at 6° from [1−10] and 402 at 11° from c, with a harmonic mean of 235.", "The mean plasma frequency is 0.33 eV for the majority spin and 0.00 eV for the minority spin, which add in squares. In these sums the two spins have 0.24 and 0.00 states per eV and atom. With one relaxation time, the current's spin polarisation is 100%, in favour of the majority spin.", "The remaining notes are on the crystal's structure and ground state.", "The magnetic order is undecided, since the lowest states are too close to rank with confidence.", "The gap depends on the order: in r²SCAN+rVV10 and on the same k-points, another state, with opposed spins and no net moment, has a gap of 0.20 eV.", "The ground state's Fermi level lies about 0.2 eV below a gap of about 1.4 eV, with 1 hole between them for every 15 atoms."]}, "run_times": {"this_property": ["r²SCAN+rVV10 single point with band energies, 7 runs (15 atoms, 600 k-points, spin-polarised): from 57 s (bands at 196 k-points) to 2.0 min (bands at 320 k-points) on 16 vCPUs, summing to 8.6 min.", "BoltzTraP2, band interpolation and Boltzmann transport, 3 runs (15 atoms, 6 bands): from 4 s (196 irreducible k-points) to 9 s (1,442 irreducible k-points) on 4 vCPUs (AMD EPYC), summing to 17 s.", "Together these used 2.3 vCPU-hours."]}}